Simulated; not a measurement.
{"series": "The (100) films of TiN (rock salt)", "what_changes": "the thickness", "about": "These values are gathered from the members' own records, and the series may have further members that aren't given here. A pair of members is compared in the methods that have both. The methods disagree on it if two put it in opposite orders, each by more than any stated margin, and it's otherwise too close to tell if one is within that margin. Signs are counted likewise. A percentage is null where the mean size is within the margin. Agreement between methods doesn't show that they're right.", "quantities": [{"quantity": "the ballistic conductance per area along [011], in 1/(fΩ m²)", "methods_and_checks": ["Plane-wave DFT in VASP, for perfect, free-standing cuts through the crystal, relaxed in r²SCAN in their shortest repeat, and scaled to each other method's lattice. Sizes are nominal. The ballistic conductance counts the open channels at 300 K, and isn't a resistivity. It hasn't been checked against measurements."], "members": [{"member": "0.21 nm, of TiN", "note": "It has moments in r²SCAN, unlike the bulk in these runs. r²SCAN tends to overestimate a metal's moments, so they may be too large or spurious. In r²SCAN two starts ended in different states of the spins, and this is the lowest that we found.", "r²SCAN": 0.457, "PBEsol": 1.36, "RPBE": 1.05}, {"member": "0.42 nm, of Ti2N2", "r²SCAN": 1.42, "PBEsol": 1.38, "RPBE": 1.37}, {"member": "0.64 nm, of Ti3N3", "r²SCAN": 1.18, "PBEsol": 1.2, "RPBE": 1.16}, {"member": "0.85 nm, of Ti4N4", "r²SCAN": 1.27, "PBEsol": 1.29, "RPBE": 1.25}, {"member": "1.06 nm, of Ti5N5", "r²SCAN": 1.28, "PBEsol": 1.3, "RPBE": 1.26}, {"member": "1.48 nm, of Ti7N7", "r²SCAN": 1.24, "PBEsol": 1.26, "RPBE": 1.22}, {"member": "1.91 nm, of Ti9N9", "r²SCAN": 1.2, "PBEsol": 1.21, "RPBE": 1.17}, {"member": "2.33 nm, of Ti11N11", "r²SCAN": 1.21, "PBEsol": 1.22, "RPBE": 1.19}, {"member": "2.96 nm, of Ti14N14", "r²SCAN": 1.2, "PBEsol": 1.21, "RPBE": 1.18}, {"member": "4.02 nm, of Ti19N19", "r²SCAN": 1.21, "PBEsol": 1.22, "RPBE": 1.19}, {"member": "5.08 nm, of Ti24N24", "r²SCAN": 1.21, "PBEsol": 1.23, "RPBE": 1.19}], "agreement": {"margin": 0.04, "all methods": {"on_each_member's_sign": {"agree": 11, "disagree": 0}, "on_each_pair's_order": {"agree": 22, "disagree": 9, "too_close_to_tell": 24}}, "PBEsol against r²SCAN": {"on_each_member's_sign": {"agree": 11, "disagree": 0}, "on_each_pair's_order": {"agree": 22, "disagree": 9, "too_close_to_tell": 24}, "mean_difference": 0.0912, "mean_absolute_difference_as_percent_of_the_mean_size": 8.4, "mean_absolute_difference_in_changes_between_members_as_percent_of_their_mean_size": 87.5}, "RPBE against r²SCAN": {"on_each_member's_sign": {"agree": 11, "disagree": 0}, "on_each_pair's_order": {"agree": 32, "disagree": 0, "too_close_to_tell": 23}, "mean_difference": 0.0321, "mean_absolute_difference_as_percent_of_the_mean_size": 6.5, "mean_absolute_difference_in_changes_between_members_as_percent_of_their_mean_size": 59.1}}}, {"quantity": "the ballistic conductance per area along [001], in 1/(fΩ m²)", "methods_and_checks": ["Plane-wave DFT in VASP, for perfect, free-standing cuts through the crystal, relaxed in r²SCAN in their shortest repeat, and scaled to each other method's lattice. Sizes are nominal. The ballistic conductance counts the open channels at 300 K, and isn't a resistivity. It hasn't been checked against measurements."], "members": [{"member": "0.21 nm, of TiN", "note": "It has moments in r²SCAN, unlike the bulk in these runs. r²SCAN tends to overestimate a metal's moments, so they may be too large or spurious. In r²SCAN two starts ended in different states of the spins, and this is the lowest that we found.", "r²SCAN": 0.395, "PBEsol": 1.26, "RPBE": 0.964}, {"member": "0.42 nm, of Ti2N2", "r²SCAN": 1.3, "PBEsol": 1.26, "RPBE": 1.25}, {"member": "0.64 nm, of Ti3N3", "r²SCAN": 1.07, "PBEsol": 1.08, "RPBE": 1.05}, {"member": "0.85 nm, of Ti4N4", "r²SCAN": 1.12, "PBEsol": 1.13, "RPBE": 1.1}, {"member": "1.06 nm, of Ti5N5", "r²SCAN": 1.18, "PBEsol": 1.19, "RPBE": 1.16}, {"member": "1.48 nm, of Ti7N7", "r²SCAN": 1.14, "PBEsol": 1.15, "RPBE": 1.12}, {"member": "1.91 nm, of Ti9N9", "r²SCAN": 1.1, "PBEsol": 1.11, "RPBE": 1.07}, {"member": "2.33 nm, of Ti11N11", "r²SCAN": 1.11, "PBEsol": 1.12, "RPBE": 1.09}, {"member": "2.96 nm, of Ti14N14", "r²SCAN": 1.1, "PBEsol": 1.11, "RPBE": 1.07}, {"member": "4.02 nm, of Ti19N19", "r²SCAN": 1.11, "PBEsol": 1.11, "RPBE": 1.08}, {"member": "5.08 nm, of Ti24N24", "r²SCAN": 1.11, "PBEsol": 1.12, "RPBE": 1.08}], "agreement": {"margin": 0.03, "all methods": {"on_each_member's_sign": {"agree": 11, "disagree": 0}, "on_each_pair's_order": {"agree": 22, "disagree": 9, "too_close_to_tell": 24}}, "PBEsol against r²SCAN": {"on_each_member's_sign": {"agree": 11, "disagree": 0}, "on_each_pair's_order": {"agree": 23, "disagree": 9, "too_close_to_tell": 23}, "mean_difference": 0.0823, "mean_absolute_difference_as_percent_of_the_mean_size": 8.4, "mean_absolute_difference_in_changes_between_members_as_percent_of_their_mean_size": 89.1}, "RPBE against r²SCAN": {"on_each_member's_sign": {"agree": 11, "disagree": 0}, "on_each_pair's_order": {"agree": 32, "disagree": 0, "too_close_to_tell": 23}, "mean_difference": 0.0272, "mean_absolute_difference_as_percent_of_the_mean_size": 7.1, "mean_absolute_difference_in_changes_between_members_as_percent_of_their_mean_size": 62.3}}}, {"quantity": "the excess energy over the bulk and any surplus element, for the nominal surface, as a mean of both faces, in J/m²", "methods_and_checks": ["Plane-wave DFT in VASP, for perfect, free-standing cuts through the crystal, relaxed in r²SCAN in their shortest repeat, and scaled to each other method's lattice. Sizes are nominal. The ballistic conductance counts the open channels at 300 K, and isn't a resistivity. It hasn't been checked against measurements."], "members": [{"member": "0.21 nm, of TiN", "note": "It has moments in r²SCAN, unlike the bulk in these runs. r²SCAN tends to overestimate a metal's moments, so they may be too large or spurious. In r²SCAN two starts ended in different states of the spins, and this is the lowest that we found.", "r²SCAN": 1.86, "PBEsol": 2.13, "RPBE": 1.59}, {"member": "0.42 nm, of Ti2N2", "r²SCAN": 1.55, "PBEsol": 1.57, "RPBE": 1.09}, {"member": "0.64 nm, of Ti3N3", "r²SCAN": 1.47, "PBEsol": 1.47, "RPBE": 1.0}, {"member": "0.85 nm, of Ti4N4", "r²SCAN": 1.54, "PBEsol": 1.55, "RPBE": 1.08}, {"member": "1.06 nm, of Ti5N5", "r²SCAN": 1.48, "PBEsol": 1.49, "RPBE": 1.02}, {"member": "1.48 nm, of Ti7N7", "r²SCAN": 1.51, "PBEsol": 1.52, "RPBE": 1.05}, {"member": "1.91 nm, of Ti9N9", "r²SCAN": 1.47, "PBEsol": 1.48, "RPBE": 1.01}, {"member": "2.33 nm, of Ti11N11", "r²SCAN": 1.46, "PBEsol": 1.47, "RPBE": 1.01}, {"member": "2.96 nm, of Ti14N14", "r²SCAN": 1.47, "PBEsol": 1.48, "RPBE": 1.01}, {"member": "4.02 nm, of Ti19N19", "r²SCAN": 1.47, "PBEsol": 1.48, "RPBE": 1.02}, {"member": "5.08 nm, of Ti24N24", "r²SCAN": 1.47, "PBEsol": 1.48, "RPBE": 1.01}], "agreement": {"margin": 0.03, "all methods": {"on_each_member's_sign": {"agree": 11, "disagree": 0}, "on_each_pair's_order": {"agree": 30, "disagree": 0, "too_close_to_tell": 25}}, "PBEsol against r²SCAN": {"on_each_member's_sign": {"agree": 11, "disagree": 0}, "on_each_pair's_order": {"agree": 31, "disagree": 0, "too_close_to_tell": 24}, "mean_difference": 0.0336, "mean_absolute_difference_as_percent_of_the_mean_size": 2.2, "mean_absolute_difference_in_changes_between_members_as_percent_of_their_mean_size": 53.1}, "RPBE against r²SCAN": {"on_each_member's_sign": {"agree": 11, "disagree": 0}, "on_each_pair's_order": {"agree": 30, "disagree": 0, "too_close_to_tell": 25}, "mean_difference": -0.442, "mean_absolute_difference_as_percent_of_the_mean_size": 29.0, "mean_absolute_difference_in_changes_between_members_as_percent_of_their_mean_size": 40.8}}}]}